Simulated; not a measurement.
{"formula": "Ni7Si8", "space_group": "P2/m", "property": "orbital make-up of the electronic states", "method": {"name": "r²SCAN, with Löwdin's projections of the states", "program": "our DFT code", "known_error": "In our tests on 61 crystals, our DFT code and VASP agreed within 0.05 eV on a centre and 1 point on a share nine times in ten, but another choice of orbitals often changes a share by 10 to 60% of itself, and typically moves a centre by 0.1 eV, or by 0.3 for an early metal's d and 0.7 for a metal's p."}, "notes": ["Our DFT code projects the states on free atoms' orbitals, made orthogonal by Löwdin's method, and our own script averages over energy, so counts and shares are approximate.", "A shell's centre is the mean energy of the middle 80% of its filled states, over all its element's atoms, and its marks are the means around their 10% and 90% points. Its count includes its share of the bonds, so a formally empty shell has one too.", "Energies are from the Fermi level, and states are counted down to −12 eV, or −17 for Si 3p. A shell may have gaps between its marks, so its centre is a mean and needn't be a level. Weight in a distant band can pull a mark far out, and the centre too.", "Densities of states are of both spins, and are converged to about 5%, except beside narrow peaks and in dips. Those at the Fermi level are averaged over about 0.1 eV, so beside a steep edge they take in its tail.", "The rest of the states lies in shells that aren't named, such as most elements' outer s, or in no orbital, as between the atoms. Most metals' empty p shells aren't projected on, so their neighbours' counts and shares take in part of that weight."], "values": {"filled_shells": {"Ni 3d": {"electrons_per_atom": 8.9, "centre_eV": -2.86, "lower_mark_eV": -4.9, "upper_mark_eV": -1.3}, "Si 3p": {"electrons_per_atom": 2.9, "centre_eV": -4.59, "lower_mark_eV": -9.2, "upper_mark_eV": -1.1}}, "states_at_the_fermi_level_per_eV_per_atom": 0.31, "mean_states_per_eV_per_atom_in_ranges_from_the_fermi_level": {"−1.5 to 0 eV": 0.55, "−0.3 to 0 eV": 0.38, "0 to 0.3 eV": 0.26, "0 to 1.5 eV": 0.24}, "shares_at_the_fermi_level_percent": {"Ni 3d": 48, "Si 3p": 39, "the rest": 13}, "states_at_the_fermi_level_per_eV_per_atom_of_its_element": {"Ni 3d": 0.32, "Si 3p": 0.22}}, "structure": {"cell": {"a": 4.695, "b": 3.648, "c": 10.921, "beta": 101.71}, "sites": [["Ni", "1a", 0, 0, 0], ["Ni", "1d", 0.5, 0, 0], ["Ni", "1f", 0, 0.5, 0.5], ["Ni", "2m", 0.3917, 0, 0.2176], ["Ni", "2n", 0.1303, 0.5, 0.2946], ["Si", "2m", 0.1374, 0, 0.8082], ["Si", "2m", 0.2593, 0, 0.4375], ["Si", "2n", 0.2716, 0.5, 0.0788], ["Si", "2n", 0.3486, 0.5, 0.6783]], "relaxed_in": "r²SCAN", "starting_structure": "a guess, made by putting other elements into another crystal's structure, and relaxing or resizing it with learned potentials"}, "ground_state": {"method": "r²SCAN", "program": "our DFT code", "energy_above_hull_meV_per_atom": 50, "magnetic_order": "none"}, "notes_on_the_results": {"notes": ["Within 1.5 eV of the Fermi level the density of states, per eV and atom and averaged over about 0.1 eV, is highest (1.12) at the lower end of that range. Within 1.5 eV of the Fermi level it is lowest (0.22) at +1.05 eV."]}, "run_times": {"this_property": ["Our DFT code, r²SCAN single point with density of states (15 atoms, 320 k-points, 1,512-point k-mesh for the density of states): 45 s on 16 vCPUs (AMD EPYC)."]}}